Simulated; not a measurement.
{"subject": "Segregation of Al to the Σ7 (321)[-111] symmetric tilt boundary of Rh (fcc)", "series": ["Guests at the Σ7 (321)[-111] symmetric tilt boundary of Rh (fcc), in which the guest changes", "Al at the grain boundaries of Rh (fcc), in which the boundary changes", "Al at the Σ7 (321)[-111] symmetric tilt boundary of fcc metals, in which the host changes"], "method": "Plane-wave PAW r²SCAN, at a cutoff of 450 eV, with no spin–orbit coupling, zero-point energy or entropy. The periodic cell has 144 sites and one guest for every 0.81 nm² of the boundary, 8.5 Å from its images. Its size is fixed, and its second boundary, whose atoms are held, is 12.4 Å away. The learned potential PET-MAD proposed forms at the boundary from 22 starts. r²SCAN relaxed 7 of those forms, mostly the likeliest to be lowest. The perfect crystal, in a cell of 108 sites, was searched likewise. The starts had the guest both on sites and in holes, and an atom that it replaces goes to the perfect crystal. A guest beside a vacancy wasn't tried, and a large one may lie lower there. Relaxations ran to 0.015 eV/Å, looser than the program's default, on 5 k-points with a Gaussian smearing of 0.25 eV. Each energy is a single point on 29 k-points, at a smearing of 0.15 eV, with a search for lower electronic states, extrapolated to no smearing. In those the program solves a few k-points and interpolates to the rest, which isn't its default, and the search's trials take a coarser mesh. The other cells' meshes are about as dense. The other methods are such single points on r²SCAN's lowest structures, scaled to their own volume of Rh: PBEsol (360 eV, lengths × 0.9943) and RPBE (360 eV, lengths × 1.0142). Neighbours are an element's atoms up to 1.25 times as far as its nearest. A segregation energy is a form's energy less that of the guest's lowest form in the perfect crystal, so a negative one means that the boundary binds it. Whether the guest would dissolve or precipitate isn't tested.", "known_errors": "In our tests on 14 cases in metals, twice the area moved the lowest segregation energy by 0.04 eV on average (6% of the mean size, and at most 0.20 eV), and the change in the work of separation by 0.05 eV on average (5% of the mean size, and at most 0.39 eV). Harder searches on other potentials found a form over 0.05 eV lower, in the bulk or at the boundary, in none of 40 random cases, and on the faces in 1 of 40.", "lab_check": "This sort missed its lab check, of segregation energies in metals. Differences between guests' enthalpies in one metal were off by 0.43 eV, or 139% of their measured size. The median of three of our higher-energy boundaries stood for a polycrystal. Ours is the lowest site's energy at 0 K, while a measurement is made hot, and averages over many sites.", "clean_boundary": {"method": "r²SCAN", "crystal": "fcc", "sigma": 7, "disorientation_deg": 38.21, "energy_J_m2": 1.349, "excess_volume_A": 0.25, "work_of_separation_J_m2": 4.01, "roomiest_hole_radius_A": 2.13, "roomiest_hole_radius_in_the_bulk_A": 1.9, "repeat_in_coincidence_cells": 1, "found_by": "A search of 1,778 trials on interatomic potentials, ranked by the learned PET-MAD, varied the grains' slide, the boundary's number of atoms and its repeat, at the crystal's composition. r²SCAN relaxed the lowest candidates, and this is the lowest of those that ended soundly, or the simplest that ties with it."}, "in_the_perfect_crystal": [{"form": "in place of Rh", "r²SCAN": {"site_without_the_guest": {"neighbours": "12 Rh at a mean 2.69 Å", "Voronoi_volume_A3": 13.7}, "guest_to_neighbours_A": {"Rh": [2.68, 2.68, 2.68, 2.68, 2.68, 2.68, 2.68, 2.68, 2.68, 2.68, 2.68, 2.68]}, "guest_Voronoi_volume_A3": 13.6, "largest_move_of_the_host_A": 0.01, "guest_Bader_charge_e": 2.13}}], "at_the_boundary": [{"form": "in place of Rh, 0.5 Å from the plane", "such_places_per_nm2": 7.4, "r²SCAN": {"site_without_the_guest": {"neighbours": "9 Rh at a mean 2.58 Å", "Voronoi_volume_A3": 14.0}, "guest_to_neighbours_A": {"Rh": [2.44, 2.49, 2.52, 2.53, 2.55, 2.57, 2.61, 2.62, 2.71]}, "guest_Voronoi_volume_A3": 13.6, "largest_move_of_the_host_A": 0.12, "guest_Bader_charge_e": 2.09, "segregation_energy_eV": -0.12}}, {"form": "in place of Rh, 3.4 Å from the plane", "such_places_per_nm2": 7.4, "r²SCAN": {"site_without_the_guest": {"neighbours": "12 Rh at a mean 2.70 Å", "Voronoi_volume_A3": 13.9}, "guest_to_neighbours_A": {"Rh": [2.66, 2.66, 2.68, 2.68, 2.68, 2.69, 2.69, 2.7, 2.7, 2.7, 2.71, 2.73]}, "guest_Voronoi_volume_A3": 13.8, "largest_move_of_the_host_A": 0.05, "guest_Bader_charge_e": 2.1, "segregation_energy_eV": -0.03}}, {"form": "in place of Rh, 3.0 Å from the plane (the tightest site)", "such_places_per_nm2": 7.4, "r²SCAN": {"site_without_the_guest": {"neighbours": "12 Rh at a mean 2.67 Å", "Voronoi_volume_A3": 13.5}, "guest_to_neighbours_A": {"Rh": [2.6, 2.62, 2.63, 2.63, 2.65, 2.65, 2.66, 2.67, 2.69, 2.69, 2.71, 2.75]}, "guest_Voronoi_volume_A3": 13.3, "largest_move_of_the_host_A": 0.04, "guest_Bader_charge_e": 2.14, "segregation_energy_eV": 0.03}}, {"form": "in place of Rh, 0.8 Å from the plane (the roomiest site)", "such_places_per_nm2": 7.4, "r²SCAN": {"site_without_the_guest": {"neighbours": "10 Rh at a mean 2.68 Å", "Voronoi_volume_A3": 14.9}, "guest_to_neighbours_A": {"Rh": [2.46, 2.51, 2.53, 2.59, 2.61, 2.7, 2.76, 2.79, 2.93, 2.94]}, "guest_Voronoi_volume_A3": 14.8, "largest_move_of_the_host_A": 0.08, "guest_Bader_charge_e": 2.04, "segregation_energy_eV": 0.05}}, {"form": "in place of Rh, 2.4 Å from the plane", "such_places_per_nm2": 7.4, "r²SCAN": {"site_without_the_guest": {"neighbours": "11 Rh at a mean 2.67 Å", "Voronoi_volume_A3": 14.2}, "guest_to_neighbours_A": {"Rh": [2.6, 2.6, 2.64, 2.64, 2.65, 2.66, 2.66, 2.68, 2.69, 2.7, 2.7]}, "guest_Voronoi_volume_A3": 14.1, "largest_move_of_the_host_A": 0.04, "guest_Bader_charge_e": 2.09, "segregation_energy_eV": 0.05}}, {"form": "in place of Rh, 1.9 Å from the plane", "such_places_per_nm2": 7.4, "r²SCAN": {"site_without_the_guest": {"neighbours": "12 Rh at a mean 2.74 Å", "Voronoi_volume_A3": 14.5}, "guest_to_neighbours_A": {"Rh": [2.6, 2.63, 2.65, 2.68, 2.69, 2.69, 2.7, 2.71, 2.72, 2.72, 2.86, 3.15]}, "guest_Voronoi_volume_A3": 14.5, "largest_move_of_the_host_A": 0.03, "guest_Bader_charge_e": 2.04, "segregation_energy_eV": 0.06}}], "lowest_form": {"segregation_energy_eV": {"r²SCAN": -0.12, "PBEsol": -0.19, "RPBE": -0.14}, "agreement": "The methods agree on the sign. In r²SCAN, PBEsol and RPBE the boundary binds the guest. They span 0.07 eV, or 37% of the largest."}, "cohesion": {"method": "The cell is parted at the weakest cut that was found for the clean boundary (others may be as weak) by 13 Å of vacuum, with a dipole correction, and relaxed. The change in the work of separation is the guest's energy on the faces less that in its lowest form at the boundary (Rice and Wang's measure), so a positive one strengthens it and a negative one embrittles it. This is ideal brittle parting, with no plasticity, and it matters only as far as the guest gathers there. r²SCAN relaxed 4 of the potential's forms on the faces.", "lab_check": "This sort passed its lab check, of the sign of a guest's effect on cohesion in metals. Most of those measurements are loose, and the size of the change is unchecked.", "doubts": ["Some of these results are doubtful; see the notes after them."], "with_the_guest_in_its_lowest_form_on_or_just_under_either_face": {"form": "in place of Rh, in the outermost plane of a face", "r²SCAN": {"site_without_the_guest": {"neighbours": "6 Rh at a mean 2.62 Å"}, "guest_to_neighbours_A": {"Rh": [2.48, 2.51, 2.54, 2.6, 2.61, 2.65]}, "largest_move_of_the_host_A": 0.06, "guest_Bader_charge_e": 1.58, "change_in_work_function_eV": 0.01, "segregation_energy_eV": -0.4}, "change_in_work_of_separation_eV_per_guest": {"r²SCAN": -0.28, "PBEsol": -0.41, "RPBE": -0.13}, "at_this_coverage": {"r²SCAN": {"J_m2": -0.06, "percent_of_the_clean_work": -1.4}}, "agreement": "The methods agree on the sign. In r²SCAN, PBEsol and RPBE it lowers the work of separation of the boundary. They span 0.28 eV, or 68% of the largest."}, "with_the_guest_left_where_that_cut_finds_it": "the same form", "notes_on_the_results": {"doubts": ["In r²SCAN, on the faces, the cell without the guest is magnetic, which may be an artefact."]}}, "structure": {"about": "The lowest form at the boundary, relaxed in r²SCAN, in Å, from the guest outwards. The boundary is normal to z.", "cell": [[8.777, -4.105, 0.0], [2.194, 8.21, 0.0], [0.0, 0.0, 24.875]], "atoms": "Al 0.00 0.00 0.00; Rh -1.33 -1.63 1.24; Rh -0.26 2.45 -0.35; Rh -1.22 1.18 1.86; Rh 2.07 1.17 -0.87; Rh 1.93 -1.64 -0.31; Rh -0.16 0.84 -2.42; Rh 1.00 -0.34 2.38; Rh -0.17 -1.81 -1.88; Rh -2.32 -0.36 -1.35; Rh 3.26 -0.04 1.04; Rh -3.37 -0.04 1.05; Rh 2.03 -0.63 -2.89; Rh 0.96 -2.94 1.90; Rh -2.35 2.28 -1.91; Rh 0.95 2.29 2.92; Rh -2.36 -2.95 -0.89; Rh -1.21 -0.63 3.89; Rh 3.04 2.43 1.36; Rh 1.04 4.06 1.03; Rh 2.04 2.00 -3.41; Rh 4.26 -0.35 -1.39; Rh -3.54 2.43 1.37; Rh -0.15 3.46 -2.91; Rh 2.04 -3.25 -2.42; Rh -0.16 -0.93 -4.44; Rh -2.35 0.53 -3.92; Rh -1.20 3.77 2.39; Rh -2.35 -2.10 -3.42; Rh -2.29 4.05 -0.02; Rh 2.12 -4.15 -0.02; Rh -0.13 -4.46 -1.39; Rh 3.15 -1.81 2.93; Rh -4.53 1.18 -0.86; Rh 3.16 0.85 3.46; Rh -3.42 -1.81 2.93; Rh -1.23 -3.25 3.43; Rh -3.42 0.84 3.46; Rh -4.65 -1.67 -0.34; Rh 0.95 -2.10 4.44; Rh -1.24 2.01 4.44; Rh 0.95 0.54 4.94; Rh 4.24 2.29 -1.92; Rh -0.16 1.72 -4.97; Rh -0.16 -3.57 -3.93; Rh -4.55 -0.64 -2.91; Rh 4.23 0.53 -3.93; Rh 2.04 0.25 -5.44; Rh 4.23 -2.11 -3.42; Rh 2.03 -2.38 -4.95; Rh -2.35 3.17 -4.45; Rh 3.18 -4.43 2.41; Rh -2.34 4.94 -2.44; Rh 0.97 -4.73 3.92; Rh -3.42 3.48 3.92; Rh 3.15 -0.92 5.47; Rh 0.95 3.19 5.46; Rh -3.43 -0.92 5.47; Rh -2.35 -1.23 -5.97; Rh -1.24 -2.38 5.97; Rh -1.23 0.25 6.45; Rh -3.41 5.30 1.90; Rh 3.15 -3.56 4.95; Rh -1.24 4.65 4.94; Rh 2.04 2.88 -5.97; Rh -0.15 -0.06 -6.96; Rh 3.15 1.73 5.97; Rh -0.15 4.36 -5.44; Rh -0.15 -2.70 -6.46; Rh -2.35 1.40 -6.46; Rh 2.04 -5.03 -4.45; Rh -4.54 0.25 -5.44; Rh -3.44 1.73 5.97; Rh -4.55 -2.39 -4.96; Rh 0.95 -1.22 6.99; Rh 5.35 2.01 4.44; Rh 4.23 -1.23 -5.98; Rh 0.96 -3.85 6.46; Rh -1.24 2.88 6.99; Rh 0.96 1.41 7.47; Rh 4.24 1.41 -6.46; Rh 2.04 -1.52 -7.49; Rh -0.15 2.59 -7.48; Rh 2.04 1.13 -7.99; Rh 2.05 -4.16 -6.96; Rh -2.34 4.05 -6.96; Rh -3.43 4.36 6.46; Rh 3.15 -2.70 7.48; Rh 3.15 -0.05 7.98; Rh -3.43 -2.70 7.47; Rh -3.43 -0.05 7.98; Rh -1.24 -1.51 8.50; Rh -2.36 -0.35 -8.52; Rh -2.34 -2.98 -7.99; Rh -4.54 -1.52 -7.49; Rh 0.96 4.05 7.97; Rh -1.24 1.13 9.00; Rh -0.16 -1.82 -8.98; Rh -4.54 1.13 -7.99; Rh 3.15 -5.33 7.00; Rh 3.15 2.59 8.50; Rh 4.23 -0.35 -8.52; Rh -3.43 2.59 8.50; Rh 0.95 -2.98 9.01; Rh -0.14 0.84 -9.50; Rh -2.35 2.29 -8.98; Rh 0.94 -0.34 9.54; Rh -0.16 -4.45 -8.52; Rh 4.23 2.29 -8.98; Rh 2.01 -0.64 -10.03; Rh 2.05 -3.26 -9.50; Rh 0.94 2.29 10.00; Rh -1.25 3.76 9.53; Rh -0.18 3.47 -10.03; Rh 3.14 -1.82 10.00; Rh -3.44 -1.82 10.00; Rh 2.04 1.94 -10.55; Rh -2.34 4.95 -9.50; Rh -3.44 5.23 9.01; Rh 3.14 -4.45 9.54; Rh 3.15 0.85 10.52; Rh -2.35 -2.16 -10.55; Rh -4.57 -0.64 -10.03; Rh -1.24 -3.26 10.52; Rh -3.43 0.84 10.52; Rh -1.28 -0.64 11.04; Rh -2.23 0.70 -11.08; Rh -0.23 -0.92 -11.40; Rh 4.23 -2.16 -10.55; Rh -0.04 -3.41 -11.08; Rh -1.25 1.94 11.57; Rh 0.94 -2.16 11.57; Rh 4.35 0.70 -11.08; Rh 0.92 -4.75 11.04; Rh -3.47 3.47 11.04; Rh -2.42 3.18 -11.40; Rh 1.06 0.70 12.10; Rh 1.97 -5.03 -11.40; Rh 3.07 -0.92 12.42; Rh 0.87 3.18 12.42; Rh 5.33 1.94 11.57; Rh -3.52 -0.92 12.42; Rh 3.25 -3.41 12.10; Rh -1.14 4.80 12.10"}, "run_times": ["relaxations with the learned potential PET-MAD, which propose the guest's sites, 3 runs (108 to 144 atoms): 85 to 230 s each on 16 vCPUs (AMD EPYC).", "r²SCAN relaxation, 12 runs (108 to 144 atoms): 100 to 597 s each on 8 vCPUs (AMD EPYC, Intel Xeon).", "r²SCAN single point, with a search for lower electronic states, in the DFT code, 13 runs (108 to 144 atoms): 33 to 138 s each on one H200.", "r²SCAN single point, with a search for lower electronic states, in the DFT code, 2 runs (108 to 144 atoms): 384 to 1,452 s each on 16 vCPUs (AMD EPYC).", "PBEsol stresses of the perfect crystal, for its lattice, in the DFT code (1 atoms): 6 s on 16 vCPUs (AMD EPYC).", "PBEsol single point, with a search for lower electronic states, in the DFT code, 2 runs (108 atoms): 144 to 187 s each on 8 vCPUs (AMD EPYC).", "RPBE stresses of the perfect crystal, for its lattice, in the DFT code (1 atoms): 5 s on 16 vCPUs (AMD EPYC).", "RPBE single point, with a search for lower electronic states, in the DFT code, 2 runs (108 atoms): 247 to 301 s each on 8 vCPUs (AMD EPYC).", "PBEsol single point, with a search for lower electronic states, in the DFT code (144 atoms): 539 s on 16 vCPUs (AMD EPYC).", "PBEsol single point, with a search for lower electronic states, in the DFT code, 3 runs (144 atoms): 23 to 34 s each on one H200.", "RPBE single point, with a search for lower electronic states, in the DFT code (144 atoms): 623 s on 16 vCPUs (AMD EPYC).", "RPBE single point, with a search for lower electronic states, in the DFT code, 3 runs (144 atoms): 36 to 41 s each on one H200.", "r²SCAN relaxation, 4 runs (144 to 145 atoms): 618 to 1,141 s each on 16 vCPUs (AMD EPYC).", "r²SCAN relaxation, 5 runs (144 atoms): 21 to 28 s each on one H200."]}